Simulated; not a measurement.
{"material": "P4/nmm HfSiS(001) on P4/nmm LaCuOS(001)", "family": "metals on semiconductors and insulators", "design": {"substrate": "LaCuOS", "film": "HfSiS", "fit": 1}, "method": "One abrupt interface between two stoichiometric slabs in vacuum, at 0 K, with the film strained to the substrate. Indices are on the axes of each space group's standard setting. Each crystal was relaxed beforehand in r²SCAN+rVV10 in VASP. The learned potential PET-MAD ranked its faces and endings, and with D3 chose the arrangement, and but for magnetic metals and some other magnets set the film's thinning and inner displacements and each slab's far face, which DFT holds as they are. r²SCAN+rVV10 in our DFT code (PAW, 480 eV, dipole correction) relaxed up to 6 Å on each side of the interface, and the same atoms of each slab alone, for up to three pairs of endings. The values are those of the pair with the highest work of separation less the cost of its two cuts, which is the potential's less what the bare slabs gain in DFT. Band edges are those of the unstrained bulk crystals in HSE06, plus any spin–orbit shift from r²SCAN in VASP, lined up by the atoms' potentials in each slab's middle, and followed to the interface along any field there.", "check_against_measurements": {"summary": "The barriers were compared with published measurements on 249 pairs, whatever face was measured and with a pair's two barriers related by its measured gap, and were 0.45 eV off for electrons and 0.53 for holes (root mean square), with the largest misses on wide gaps. Their differences between two substrates under one metal beat predicting none, though for electrons only narrowly without the gaps of over 5 eV, but those between two metals on one substrate didn't: they were 0.44 eV off against 0.38, though 70% of those measured at 0.2 eV or more had the right sign. The works were compared with those of 62 pairs, mostly from liquid drops on ceramics or glass and then raised by 28% (the median by which the solid metals' calculated surface energies exceed their liquids' measured surface tensions), and were 0.76 J/m² too high on average, most of all on nitrides, SiC and diamond, and their differences were worse than predicting none (1.04 against 0.54 J/m²). The dipole is unchecked. Where two metals' barriers were calculated to differ by 0.65 eV or more, the measured difference was typically a third of that, so a ranking of metals is the calculation's, and may not hold in real contacts. The 25 electron barriers that were calculated at 0.6 eV or less, with 1.5 eV or more for holes, were 0.5 eV too low on average. About a fifth of the library was added after this comparison: most of its magnets, ordered alloys and semimetals, every crystal of over 24 atoms, and those with Pr, Nd or a noble gas. Eleven electron barriers with those metals, seven of them Cr's, were then 0.77 eV off, or 0.43 without Cr on BN, which was 2.2 eV too low. Three more were stopped unfinished.", "properties": {"electron barrier": {"bar": "missed, with an error in a change of substrate of 0.63 eV, against a bar of 0.40 and 1.31 for predicting no change", "least_change_taken_as_resolved": "0.65 eV"}, "hole barrier": {"bar": "missed, with an error in a change of substrate of 0.80 eV, against a bar of 0.40 and 1.71 for predicting no change", "least_change_taken_as_resolved": "0.8 eV"}}, "failed": {"a barrier's change between two metals on one substrate": "an error of 0.44 eV, against a bar of 0.40 and 0.38 for predicting no change", "work of separation": "an error in a change of 1.04 J/m², against a bar of 0.45 and 0.54 for predicting no change"}}, "known_limit": "Against measurements of liquid metals on crystals with a gap, this method's works of separation did worse than predicting no change. They are those of ideal, clean faces, and can be many times the measured ones, above all on diamond, SiC and nitrides.", "warnings": ["Nothing tests how far the two crystals would react in time, or whether this interface could be grown. Other faces, endings or oxygen contents can give very different values."], "caution": "Some of these results are doubtful; see the notes after them.", "substrate": {"formula": "LaCuOS", "space_group": "P4/nmm", "lattice_lengths_A": [3.965, 3.965, 8.464], "face": "(001)", "cells_in_the_ending": 1, "outer_planes_before_relaxing": "Cu, S at 1.3 Å, La at 3.0 Å (the cut goes through a plane of Cu₂, and leaves it partly filled, with Cu)", "on_the_relaxed_bare_face": "each element's outermost atom lies at a depth of 0.0 Å for Cu, 0.8 Å for S, 2.5 Å for La and 3.8 Å for O", "hse06_gap_eV": 2.86, "r2scan_rvv10_gap_without_spin_orbit_coupling_eV": 1.91, "spin_orbit_coupling_included": true, "bare_ionisation_energy_eV": 5.03, "bare_electron_affinity_eV": 2.17}, "film": {"formula": "HfSiS", "space_group": "P4/nmm", "lattice_lengths_A": [3.515, 3.515, 7.999], "face": "(001)", "cells_in_the_ending": 1, "outer_planes_before_relaxing": "S, Hf at 0.9 Å", "on_the_relaxed_bare_face": "each element's outermost atom lies at a depth of 0.0 Å for S, 1.0 Å for Hf and 3.1 Å for Si", "note": "The lattice lengths are the unstrained crystal's, and the bare levels the strained film's.", "bare_work_function_eV": 4.78}, "fit": "5 cells of HfSiS(001) on 4 of LaCuOS(001), with [2-10] along [100], in 62.9 Å² and 156 atoms; the film is strained by +0.9% and +0.9% in the plane and −0.4% along its normal", "values": {"electron_barrier_eV": 2.28, "hole_barrier_eV": 0.57, "work_of_separation_J_per_m2": 0.89, "shortest_distance_across_A": 2.24, "interface_dipole_eV": 0.33}, "standard_errors": {"electron_barrier_eV": 0.2, "hole_barrier_eV": 0.2, "interface_dipole_eV": 0.2}, "definitions": {"electron_barrier_eV": "The substrate's conduction edge less the Fermi level.", "hole_barrier_eV": "The Fermi level less the substrate's valence edge.", "work_of_separation_J_per_m2": "The energy to part the interface into two relaxed slabs, with the film still strained.", "shortest_distance_across_A": "The shortest distance between an atom of the substrate and one of the film.", "interface_dipole_eV": "How far joining raises the film's levels against the substrate's, from where a common vacuum level puts them.", "standard_errors": "Rough allowances for tied endings, a field in a slab, charge in r²SCAN's bands or a semimetal's gap on the k-mesh. They aren't statistical, and leave out the method's own error."}, "search": ["the learned potential PET-MAD, with D3's dispersion, relaxed 32 placings, and has a work of separation of 0.99 J/m² for this one", "LaCuOS ends, before relaxing and in one cell of its face, in Cu, S at 1.3 Å, La at 3.0 Å (the cut goes through a plane of Cu₂, and leaves it partly filled, with Cu)", "HfSiS ends, before relaxing and in one cell of its face, in S, Hf at 0.9 Å"], "other_endings": [], "bonding": "shortest distance across 2.24 Å (S–Cu, the film's atom first); contacts within 1.17 times their covalent radii and 0.7 Å of both atoms' shortest: S–Cu 6.4 per nm² at 2.24–2.28 Å", "structure": {"cell_A": [[7.929, 0.0, 0.0], [0.0, 7.929, 0.0], [0.0, 0.0, 56.0]], "symbols": "Cu S La O O La S Cu Cu S La O O La S Cu Cu S La O O La S Cu Cu S La O O La S Cu Cu S La O O La S Cu Cu S La O O La S Cu Cu S La O O La S Cu Cu S La O O La S Cu Cu S La O O La S Cu Cu S La O O La S Cu Cu S La O O La S Cu Cu S La O O La S Cu S Hf Si Si Hf S S Hf Si Si Hf S S Hf Si Si Hf S S Hf Si Si Hf S S Hf Si Si Hf S S Hf Si Si Hf S S Hf Si Si Hf S S Hf Si Si Hf S S Hf Si Si Hf S S Hf Si Si Hf S", "substrate_atoms": 96, "positions_from_the_learned_potential_A": [[7.92, 7.92, 7.62], [0.0, 1.97, 8.4], [1.98, 0.0, 10.15], [0.0, 0.0, 11.39], [1.98, 1.98, 11.41], [0.0, 1.98, 12.67], [1.98, 0.0, 14.26], [0.0, 0.0, 15.61], [1.98, 1.98, 15.61], [0.0, 1.98, 16.96], [1.98, 0.0, 18.58], [0.0, 0.0, 19.84], [1.98, 1.98, 19.84], [0.0, 1.98, 21.11], [1.98, 0.0, 22.73], [0.0, 0.0, 24.08], [1.98, 1.98, 24.08], [0.0, 1.98, 25.42], [1.99, 0.01, 27.07], [0.01, 0.01, 28.3], [1.99, 2.0, 28.31], [0.02, 1.99, 29.58], [1.97, 0.29, 31.31], [2.01, 2.25, 32.34], [7.92, 3.95, 7.62], [0.0, 5.94, 8.4], [1.98, 3.97, 10.15], [0.0, 3.96, 11.39], [1.98, 5.95, 11.41], [0.0, 5.95, 12.67], [1.98, 3.96, 14.26], [0.0, 3.96, 15.61], [1.98, 5.95, 15.61], [0.0, 5.95, 16.96], [1.98, 3.96, 18.58], [0.0, 3.96, 19.84], [1.98, 5.95, 19.84], [0.0, 5.95, 21.11], [1.98, 3.96, 22.73], [0.0, 3.96, 24.08], [1.98, 5.95, 24.08], [0.0, 5.95, 25.42], [1.99, 3.98, 27.07], [0.0, 3.97, 28.27], [1.99, 5.98, 28.32], [7.92, 5.95, 29.57], [1.96, 4.2, 31.17], [1.79, 6.16, 32.23], [3.96, 7.92, 7.62], [3.97, 1.97, 8.4], [5.95, 0.0, 10.15], [3.97, 0.0, 11.39], [5.95, 1.98, 11.41], [3.97, 1.98, 12.67], [5.95, 0.0, 14.26], [3.96, 0.0, 15.61], [5.95, 1.98, 15.61], [3.96, 1.98, 16.96], [5.95, 0.0, 18.58], [3.96, 0.0, 19.84], [5.95, 1.98, 19.84], [3.96, 1.98, 21.11], [5.95, 0.0, 22.73], [3.96, 0.0, 24.08], [5.95, 1.98, 24.08], [3.96, 1.98, 25.42], [5.94, 7.92, 27.07], [3.97, 0.0, 28.32], [5.95, 1.96, 28.31], [3.97, 1.99, 29.61], [5.98, 7.67, 31.3], [6.15, 1.78, 32.25], [3.96, 3.95, 7.62], [3.97, 5.94, 8.4], [5.95, 3.97, 10.15], [3.97, 3.96, 11.39], [5.95, 5.95, 11.41], [3.97, 5.95, 12.67], [5.95, 3.96, 14.26], [3.96, 3.96, 15.61], [5.95, 5.95, 15.61], [3.96, 5.95, 16.96], [5.95, 3.96, 18.58], [3.96, 3.96, 19.84], [5.95, 5.95, 19.84], [3.96, 5.95, 21.11], [5.95, 3.96, 22.73], [3.96, 3.96, 24.08], [5.95, 5.95, 24.08], [3.96, 5.95, 25.42], [5.94, 3.95, 27.07], [3.97, 3.97, 28.3], [5.94, 5.94, 28.31], [3.96, 5.95, 29.6], [5.95, 3.74, 31.17], [5.95, 5.71, 32.32], [6.39, 7.17, 48.38], [0.84, 6.38, 47.42], [0.05, 0.03, 45.31], [7.18, 5.58, 45.31], [6.39, 7.17, 43.19], [0.84, 6.37, 42.31], [6.39, 7.17, 40.39], [0.84, 6.37, 39.51], [0.05, 0.03, 37.37], [7.19, 5.59, 37.38], [6.37, 7.18, 35.26], [0.85, 6.34, 34.3], [0.05, 4.0, 48.38], [2.43, 3.2, 47.42], [1.63, 4.79, 45.31], [0.84, 2.41, 45.31], [0.05, 3.99, 43.19], [2.43, 3.2, 42.31], [0.05, 3.99, 40.39], [2.43, 3.2, 39.51], [1.64, 4.79, 37.38], [0.84, 2.4, 37.38], [0.05, 4.0, 35.29], [2.44, 3.16, 34.36], [3.22, 5.58, 48.38], [5.6, 4.79, 47.42], [4.81, 6.38, 45.31], [4.01, 3.99, 45.31], [3.22, 5.58, 43.19], [5.6, 4.79, 42.31], [3.22, 5.58, 40.39], [5.6, 4.79, 39.51], [4.81, 6.38, 37.39], [4.01, 4.0, 37.38], [3.22, 5.61, 35.29], [5.59, 4.83, 34.36], [4.81, 2.41, 48.38], [7.19, 1.62, 47.42], [6.39, 3.2, 45.31], [5.6, 0.82, 45.31], [4.81, 2.41, 43.19], [7.19, 1.62, 42.31], [4.81, 2.41, 40.39], [7.19, 1.62, 39.51], [6.39, 3.21, 37.38], [5.6, 0.83, 37.39], [4.81, 2.39, 35.29], [7.17, 1.65, 34.29], [1.64, 0.82, 48.38], [4.01, 0.03, 47.42], [3.22, 1.62, 45.31], [2.43, 7.17, 45.31], [1.64, 0.82, 43.19], [4.01, 0.03, 42.31], [1.64, 0.82, 40.39], [4.01, 0.03, 39.51], [3.22, 1.61, 37.39], [2.42, 7.17, 37.39], [1.66, 0.82, 35.26], [4.01, 0.04, 34.33]], "relaxed_positions_A": [[7.92, 7.92, 7.62], [0.0, 1.97, 8.4], [1.98, 0.0, 10.15], [0.0, 0.0, 11.39], [1.98, 1.98, 11.41], [0.0, 1.98, 12.67], [1.98, 0.0, 14.26], [0.0, 0.0, 15.61], [1.98, 1.98, 15.61], [0.0, 1.98, 16.96], [1.98, 0.0, 18.58], [0.0, 0.0, 19.84], [1.98, 1.98, 19.84], [0.0, 1.98, 21.11], [1.98, 0.0, 22.73], [0.0, 0.0, 24.08], [1.98, 1.98, 24.08], [0.0, 1.98, 25.42], [1.99, 0.01, 27.07], [0.0, 0.0, 28.3], [2.0, 2.0, 28.32], [0.02, 1.99, 29.58], [1.96, 0.28, 31.36], [1.97, 2.24, 32.39], [7.92, 3.95, 7.62], [0.0, 5.94, 8.4], [1.98, 3.97, 10.15], [0.0, 3.96, 11.39], [1.98, 5.95, 11.41], [0.0, 5.95, 12.67], [1.98, 3.96, 14.26], [0.0, 3.96, 15.61], [1.98, 5.95, 15.61], [0.0, 5.95, 16.96], [1.98, 3.96, 18.58], [0.0, 3.96, 19.84], [1.98, 5.95, 19.84], [0.0, 5.95, 21.11], [1.98, 3.96, 22.73], [0.0, 3.96, 24.08], [1.98, 5.95, 24.08], [0.0, 5.95, 25.42], [1.99, 3.98, 27.06], [0.0, 3.97, 28.28], [1.99, 5.97, 28.32], [7.91, 5.94, 29.57], [1.96, 4.2, 31.22], [1.76, 6.17, 32.26], [3.96, 7.92, 7.62], [3.97, 1.97, 8.4], [5.95, 0.0, 10.15], [3.97, 0.0, 11.39], [5.95, 1.98, 11.41], [3.97, 1.98, 12.67], [5.95, 0.0, 14.26], [3.96, 0.0, 15.61], [5.95, 1.98, 15.61], [3.96, 1.98, 16.96], [5.95, 0.0, 18.58], [3.96, 0.0, 19.84], [5.95, 1.98, 19.84], [3.96, 1.98, 21.11], [5.95, 0.0, 22.73], [3.96, 0.0, 24.08], [5.95, 1.98, 24.08], [3.96, 1.98, 25.42], [5.94, 7.93, 27.07], [3.97, 0.0, 28.34], [5.95, 1.97, 28.32], [3.97, 1.99, 29.62], [5.99, 7.67, 31.35], [6.18, 1.78, 32.28], [3.96, 3.95, 7.62], [3.97, 5.94, 8.4], [5.95, 3.97, 10.15], [3.97, 3.96, 11.39], [5.95, 5.95, 11.41], [3.97, 5.95, 12.67], [5.95, 3.96, 14.26], [3.96, 3.96, 15.61], [5.95, 5.95, 15.61], [3.96, 5.95, 16.96], [5.95, 3.96, 18.58], [3.96, 3.96, 19.84], [5.95, 5.95, 19.84], [3.96, 5.95, 21.11], [5.95, 3.96, 22.73], [3.96, 3.96, 24.08], [5.95, 5.95, 24.08], [3.96, 5.95, 25.42], [5.94, 3.95, 27.06], [3.97, 3.97, 28.32], [5.93, 5.94, 28.32], [3.96, 5.94, 29.61], [5.96, 3.74, 31.22], [5.98, 5.71, 32.37], [6.39, 7.17, 48.47], [0.84, 6.37, 47.51], [0.04, 0.03, 45.39], [7.18, 5.58, 45.39], [6.39, 7.16, 43.27], [0.84, 6.37, 42.39], [6.39, 7.16, 40.47], [0.84, 6.37, 39.59], [0.05, 0.03, 37.43], [7.18, 5.59, 37.45], [6.37, 7.17, 35.32], [0.86, 6.33, 34.34], [0.04, 3.99, 48.47], [2.42, 3.2, 47.51], [1.63, 4.79, 45.39], [0.84, 2.41, 45.39], [0.05, 3.99, 43.27], [2.42, 3.2, 42.39], [0.05, 3.99, 40.47], [2.42, 3.2, 39.59], [1.63, 4.78, 37.45], [0.84, 2.4, 37.44], [0.05, 3.99, 35.36], [2.43, 3.14, 34.39], [3.22, 5.58, 48.47], [5.6, 4.79, 47.51], [4.8, 6.37, 45.39], [4.01, 3.99, 45.39], [3.22, 5.58, 43.27], [5.6, 4.79, 42.39], [3.22, 5.58, 40.47], [5.6, 4.79, 39.59], [4.8, 6.38, 37.45], [4.01, 3.99, 37.44], [3.22, 5.61, 35.35], [5.59, 4.84, 34.4], [4.8, 2.41, 48.47], [7.18, 1.62, 47.51], [6.39, 3.2, 45.39], [5.59, 0.82, 45.39], [4.8, 2.41, 43.27], [7.18, 1.62, 42.39], [4.8, 2.41, 40.47], [7.18, 1.62, 39.59], [6.39, 3.2, 37.45], [5.6, 0.82, 37.45], [4.8, 2.38, 35.35], [7.16, 1.65, 34.33], [1.63, 0.82, 48.47], [4.01, 0.03, 47.51], [3.22, 1.62, 45.39], [2.42, 7.16, 45.39], [1.63, 0.82, 43.27], [4.01, 0.03, 42.39], [1.63, 0.82, 40.47], [4.01, 0.03, 39.59], [3.22, 1.61, 37.45], [2.42, 7.16, 37.45], [1.65, 0.82, 35.32], [4.01, 0.03, 34.37]], "largest_force_eV_per_A": 0.015}, "notes_on_the_results": {"warnings": ["LaCuOS's bare levels, and so the dipole, are those of its partly filled plane, and may be far from a real surface's. So may the line-up, where the crystals hardly bond.", "The Fermi level has reached r²SCAN's own valence band, whose carriers hold it back, so the barriers are less sure. The edges are read just behind the relaxed atoms.", "HfSiS has few states at its Fermi level, which its faces, strain or doping can therefore move, and it's calculated without spin–orbit coupling."]}, "run_times": ["structure search with the learned potential PET-MAD and D3 (156 atoms): 183 s on 16 vCPUs (AMD EPYC).", "r²SCAN+rVV10 potentials and edges of a bulk crystal in our DFT code (8 atoms): 4 s on 16 vCPUs (AMD EPYC).", "HSE06 band edges of a bulk crystal in our DFT code (8 atoms): 9 s on 16 vCPUs (AMD EPYC).", "r²SCAN+rVV10 relaxation of a slab in our DFT code, 3 runs (60 to 156 atoms): 24 to 360 s each on 16 vCPUs (AMD EPYC).", "r²SCAN+rVV10 single point of a slab in our DFT code (156 atoms): 399 s on 60 vCPUs (AMD EPYC).", "r²SCAN+rVV10 single point of a slab in our DFT code, 2 runs (60 to 96 atoms): 54 to 163 s each on 16 vCPUs (AMD EPYC, Intel Xeon)."]}